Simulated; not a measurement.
{"reaction": "ReF6 + Si2H6 → ReHF5 + SiH3SiH2F", "what": "Exchange of ligands in the gas: F on Re changes places with H on the Si of Si2H6.", "about": "One reaction of two uncharged molecules in the gas. The first is a precursor for atomic layer or chemical vapour deposition, a fragment of one or the product of its earlier exchanges, and the other a co-reactant, etchant, by-product or radical that it may meet. Such reactions run where doses overlap, and are only analogues of those on a surface. The reaction was listed by rule, so the same pair may react faster in another way, and its molecules may never have been made. Each is taken as a monomer, though some, such as BH3 and many of Al's, dimerise. Formulas show which atoms are joined, and no multiple bonds.", "method": {"program": "PySCF 2.15.1, in Gaussian basis sets with density fitting. Elements beyond Kr have scalar-relativistic core potentials, and lighter ones no relativity.", "search": "The learned potential OrbMol-v2 searched each molecule's shapes, conformers and spins. It sought the path from random guesses with the bonds half made, and by drawing the free molecules together, and followed each saddle down on both sides. Isomers of one complex are taken to interconvert freely.", "structures": "The lowest few forms of each molecule and the lowest path's saddles were relaxed in ωB97X-D3(BJ), in def2-TZVP with def2-SVP on C and H. So were that path's intermediates, and the reactants' complex and the deepest one where the potential binds them by over 34 kJ/mol, in one whole spin. That functional also gave the harmonic vibrations (by finite differences), the dipoles, the Mayer bond orders and the Hirshfeld charges, whose free atoms are spherical, spin-restricted Hartree–Fock ones.", "energies": "Single points on those structures in def2-TZVPD, with no counterpoise correction. ωB97M-V is the main method, and each molecule has the spin that is lowest in it. Open shells are unrestricted, and so is a singlet saddle, pair's complex or molecule with a partly filled d shell, where ωB97X-D3(BJ) finds that lower. Those states were tested for stability only in that functional, from which the others start. The d⁰ molecules of Cr, Ru and Os were tested too, unless a doubt says otherwise, but are taken as open shells only where all four functionals prefer that by 8 kJ/mol or more, since exact exchange favours it. Other singlet molecules are restricted and untested. r²SCAN has no exact exchange, and usually puts barriers too low. Spin–orbit coupling is left out, but for the levels of free O, OH and halogen atoms, which are from separate first-order PBE0 runs in our DFT code.", "CCSD(T)": "On restricted Hartree–Fock orbitals with a frozen core, in def2-TZVPP, plus MP2's change on going to def2-QZVPP. It isn't extrapolated to a complete basis. Transition metals' outer s and p shells, and the d shells of Ga to Br and In to I, are correlated in these valence bases with no counterpoise correction, which overbinds their saddles and complexes (by up to 26 kJ/mol, or 39%, in a few tests in MP2).", "thermal_terms": "Ideal gases at 1 bar, of rigid rotors with unscaled harmonic vibrations, each in one conformer. The entropy of modes under about 100 cm⁻¹ is damped by Grimme's formula. All the methods share these terms.", "rates": "Transition-state theory from the free reactants over each saddle, with Eckart's tunnelling. That is in series with their meeting, as hard spheres 5 Å across, and with the products' parting, by detailed balance with such a meeting (or for a single product, with its falling apart at kT/h). They're forward rates, in the limit of high pressure, with any complex in a steady state. An error of 10 kJ/mol changes one eightfold at 300 °C. The shared entropies' error can be tenfold too, and isn't in the spread."}, "known_errors": ["Against measurements on small molecules, ωB97M-V missed three of our five marks. Its reaction enthalpies are off by 7 kJ/mol on average (8%) in 27 cases with no transition metal, which passed, and by 20 (24%) in 14 with one, which missed. Its 16 rates of abstraction are off threefold on average, which passed. Its 12 other rates are off twentyfold, and their changes between like cases by 106%, which missed. The worst are its only two of transition metals: Ti(NMe2)4 with NH3 is ten million times too slow, for no known reason, and Fe(CO)4 with H2, which changes spin, 20,000 times too fast. Its 20 activation energies are off by 7 kJ/mol (42%), which missed. In that order CCSD(T), which lacks that Ti case, is off by 6%, 16%, elevenfold, eightfold and 21%. Four more cases have no calculated rate. Nearly all the rates are of silanes and germanes, and none is of Mo, W, Ru, Rh or Ir, nor of an exchange between centres, a silylation, an addition to an oxo or a transfer of O.", "In 47 random cases with a rate, most of them small, a separate search from other random starts gave one over ten times higher in 1 (2%), by 300,000 times, and over ten times lower in 2.", "DFT refines only the potential's lowest saddle for a stage, unless that fails. "], "molecules": {"ReF6": {"spin": "doublet", "reacting_bonds": ["Re–F 1.82 Å, order 1.07"], "charges_e": ["Re +0.92"], "dipole_D": 0.0, "symmetry_number": 24}, "Si2H6": {"spin": "singlet", "reacting_bonds": ["Si–H 1.49 Å, order 0.95"], "charges_e": ["Si +0.20"], "dipole_D": 0.0, "symmetry_number": 6}, "ReHF5": {"spin": "doublet", "reacting_bonds": ["Re–H 1.64 Å, order 0.95"], "charges_e": ["Re +0.83"], "dipole_D": 1.38, "symmetry_number": 1}, "SiH3SiH2F": {"spin": "singlet", "reacting_bonds": ["Si–F 1.61 Å, order 1.06"], "charges_e": ["Si +0.33"], "dipole_D": 1.31, "symmetry_number": 1}}, "reaction_enthalpy_at_298_K_kJ_mol": {"ωB97M-V": -34.3, "PW6B95-D3(BJ)": -30.3, "PBE0-D3(BJ)": -25.6, "r²SCAN-D4": -11.8, "CCSD(T)": -43.5, "range": "31.7 kJ/mol, 109% of their mean size", "signs": "agree"}, "of_which_zero_point_kJ_mol": 5.3, "reaction_entropy_at_298_K_J_mol_K": 39.0, "ωB97M-V_reaction_free_energy_at_1_bar_kJ_mol": {"100 °C": -48.8, "200 °C": -52.4, "300 °C": -56.0, "400 °C": -59.5}, "paths": [{"whole_spin": "doublet", "tries": 128, "path": "The lowest found. A lower one may exist.", "stages": [{"saddle_between": "the reactants' complex and the products' complex, by descents on the potential, whose saddle is like this one", "imaginary_mode_cm-1": "202i", "enthalpy_over_the_free_reactants_at_298_K_kJ_mol": {"ωB97M-V": 72.8, "PW6B95-D3(BJ)": 65.0, "PBE0-D3(BJ)": 72.6, "r²SCAN-D4": 73.1, "range": "8.1 kJ/mol, 11% of their mean size", "signs": "agree"}, "of_which_zero_point_kJ_mol": 11.0, "entropy_at_298_K_J_mol_K": -159.5, "parting": ["Re–F 2.00 Å, order 0.63", "Si–H 1.62 Å, order 0.44"], "forming": ["Re–H 1.77 Å, order 0.49", "Si–F 2.09 Å, order 0.32"], "other_bonds_between_the_two": ["Re–Si 3.01 Å, order 0.20"], "charge_on_the_first_reactants_atoms_e": -0.16, "spin_on_them": 1.0, "structure_Å": "Re 0.00 0.00 0.00; F -0.29 1.00 -1.54; F 0.63 1.47 0.95; F -1.53 0.74 0.75; F 0.26 -1.55 -1.23; F 0.25 -1.12 1.44; F 1.79 -0.08 -0.39; Si -1.69 -0.96 -3.60; H -2.46 -1.89 -4.47; H -0.29 -0.84 -4.08; H -2.37 0.35 -3.54; Si -1.78 -1.92 -1.48; H -1.48 -0.94 -0.23; H -1.36 -3.31 -1.20; H -3.19 -1.82 -1.00"}]}], "rates": {"°C": [100, 200, 300, 400], "log10_rate_constant_cm3_per_molecule_and_s": {"ωB97M-V": [-25.0, -22.7, -21.2, -20.1], "PW6B95-D3(BJ)": [-23.9, -21.9, -20.5, -19.5], "PBE0-D3(BJ)": [-25.0, -22.7, -21.2, -20.1], "r²SCAN-D4": [-25.0, -22.8, -21.2, -20.2], "range": [1.1, 0.9, 0.7, 0.7]}, "ωB97M-V_log10_chance_per_collision": [-15.5, -13.3, -11.8, -10.8], "ωB97M-V_limited_at_300_°C_by": "a saddle", "ωB97M-V_tunnelling_factor_at_the_highest_saddle": [1.0, 1.0, 1.0, 1.0]}, "doubts": ["An open 5d shell has strong spin–orbit coupling, which is left out, and can move these energies by tens of kJ/mol."], "run_times": ["search over shapes, conformers and spins, with the learned potential OrbMol-v2, 4 runs (7 to 8 atoms): 16 to 22 s each on 4 vCPUs (AMD EPYC, Intel Xeon).", "ωB97X-D3(BJ) relaxations and vibrations, and single points in four functionals, in PySCF, 2 runs (7 atoms): 1,032 to 1,198 s each on 16 vCPUs (AMD EPYC).", "ωB97X-D3(BJ) relaxations and vibrations, and single points in four functionals, in PySCF, 2 runs (8 atoms): 60 to 95 s each on 4 vCPUs (AMD EPYC).", "search for a reaction's path, with the learned potential OrbMol-v2, 2 runs (15 atoms): 260 to 444 s each on 16 vCPUs (AMD EPYC, Intel Xeon).", "ωB97X-D3(BJ) saddle search and vibrations, and single points in four functionals, in PySCF (15 atoms): 2,459 s on 16 vCPUs (AMD EPYC).", "CCSD(T) in a triple-zeta basis, and MP2 in that and a quadruple-zeta one, in PySCF, 2 runs (7 atoms): 3,653 to 3,675 s each on 16 vCPUs (AMD EPYC).", "CCSD(T) in a triple-zeta basis, and MP2 in that and a quadruple-zeta one, in PySCF, 2 runs (8 atoms): 59 to 89 s each on 4 vCPUs (AMD EPYC)."]}